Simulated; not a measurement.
{"material": "amorphous Ge₉As₈Se₈₃", "family": "chalcogenide glasses", "design": {"Ge": 9, "As": 8, "Sb": 0, "Si": 0, "Ga": 0, "chalcogens": {"Se": 100}}, "nominal_atomic_percent": {"Ge": 9, "As": 8, "Se": 83.0}, "method": "One small cell of this glass, which a learned potential quenched from the melt. r²SCAN-D3 in the DFT code relaxed the atoms without spin, in a cell whose volume the potential had set, and HSE06 was run on the result. A gap lies between a cell's highest filled and lowest empty levels at Γ. The gap without tail states leaves about four orbitals per hundred atoms out of each band. The formation energy is from the elements' crystals, with no correction. The quench is many orders of magnitude faster than any real melt's, and the glass has no hydrogen or pores, so a deposited film may be denser or lighter. This composition may crystallise or unmix when it is really melted. In tests r²SCAN-D3 lowered the potential's resting cells by 20 to 75 meV/atom, so the potential's structures are approximate.", "check_against_measurements": "None of these values has been checked against measurements.", "atoms_in_the_cell": {"As": 6, "Ge": 7, "Se": 65}, "shows_crystalline_order": false, "formation_energy_ev_per_atom": -0.005, "r2scan_gap_ev": 0.503, "r2scan_gap_without_tail_states_ev": 1.527, "hse06_gap_ev": 0.836, "hse06_gap_without_tail_states_ev": 2.116, "relaxation": {"converged": true, "steps": 18, "energy_change_ev": -3.396, "largest_force_left_ev_per_angstrom": 0.061}, "structure_from_the_learned_potential": {"cubic_cell_side_angstrom": 13.534, "positions_angstrom": {"As": [[2.588, 7.173, 3.536], [4.438, 10.511, 0.47], [5.559, 4.117, 3.934], [10.988, 8.769, 1.771], [1.116, 2.758, 11.716], [8.819, 0.764, 11.451]], "Ge": [[10.556, 12.193, 2.182], [11.866, 1.176, 13.397], [3.817, 1.144, 4.595], [13.256, 2.366, 5.882], [0.155, 4.955, 3.335], [0.406, 11.932, 1.074], [9.193, 9.601, 4.529]], "Se": [[7.223, 2.574, 11.525], [3.253, 2.552, 6.449], [11.656, 3.657, 8.781], [11.129, 7.173, 13.488], [9.099, 11.93, 4.05], [7.82, 3.289, 3.564], [1.004, 9.667, 0.507], [11.134, 11.716, 9.932], [1.224, 6.005, 5.146], [4.229, 2.534, 2.706], [12.707, 11.911, 3.101], [12.328, 12.552, 6.51], [0.32, 2.587, 3.591], [5.751, 13.408, 5.127], [12.9, 12.723, 12.627], [9.859, 6.606, 7.827], [8.793, 8.247, 2.628], [1.872, 5.423, 9.485], [2.362, 13.204, 1.636], [6.561, 10.926, 12.887], [5.588, 6.251, 10.744], [10.802, 2.151, 11.498], [3.228, 13.471, 12.121], [7.269, 3.059, 0.299], [2.169, 13.033, 4.0], [4.423, 8.248, 11.257], [1.37, 5.851, 1.553], [11.31, 8.937, 5.439], [1.01, 7.553, 8.958], [11.372, 5.573, 3.37], [3.262, 13.38, 9.746], [6.933, 13.015, 0.195], [1.454, 5.157, 11.783], [1.108, 9.555, 5.946], [1.352, 9.295, 3.603], [10.982, 5.72, 9.696], [3.673, 10.008, 8.45], [1.151, 9.955, 11.697], [5.519, 4.658, 0.224], [0.08, 2.716, 0.361], [10.198, 10.62, 0.435], [2.754, 11.126, 6.561], [10.724, 8.785, 7.715], [4.921, 11.752, 9.394], [8.619, 0.677, 9.021], [6.268, 7.652, 4.643], [8.672, 4.416, 5.477], [1.377, 1.343, 7.272], [4.567, 8.134, 0.084], [10.243, 0.957, 1.591], [10.827, 5.15, 1.126], [11.277, 1.017, 5.883], [5.755, 5.849, 2.238], [3.356, 2.257, 12.492], [7.399, 9.204, 6.052], [5.96, 12.745, 2.801], [5.283, 10.485, 2.756], [12.791, 12.971, 8.77], [6.234, 6.668, 8.536], [4.151, 7.712, 5.576], [5.565, 4.653, 7.495], [12.752, 4.475, 6.848], [9.206, 11.969, 8.636], [7.56, 3.398, 7.29], [13.343, 8.212, 10.88]]}}, "structure_relaxed_by_dft": {"cubic_cell_side_angstrom": 13.534, "positions_angstrom": {"As": [[2.977, 7.127, 3.603], [4.489, 10.266, 0.426], [5.479, 4.001, 4.25], [10.792, 8.65, 1.639], [1.073, 2.991, 11.519], [8.945, 0.57, 11.347]], "Ge": [[10.591, 12.073, 1.831], [11.994, 1.251, 13.106], [3.695, 1.089, 4.648], [13.112, 2.543, 5.802], [0.357, 4.99, 3.256], [0.445, 11.955, 0.854], [9.066, 9.596, 4.308]], "Se": [[7.104, 2.09, 11.709], [3.153, 2.346, 6.602], [11.402, 3.986, 8.495], [10.982, 6.996, 13.466], [9.109, 11.921, 3.676], [7.536, 2.774, 4.605], [1.162, 9.728, 0.29], [10.803, 11.581, 9.92], [1.782, 5.67, 5.086], [4.293, 2.486, 2.82], [12.686, 11.694, 2.825], [11.818, 12.65, 6.402], [0.241, 2.604, 3.532], [5.609, 13.158, 5.074], [13.022, 12.774, 12.376], [9.603, 7.352, 8.429], [8.594, 8.119, 2.537], [2.337, 5.484, 9.356], [2.162, 13.465, 1.557], [6.908, 10.502, 0.131], [6.6, 7.457, 11.1], [10.838, 2.068, 11.218], [3.338, 13.519, 12.003], [7.494, 2.652, 0.463], [1.91, 13.18, 3.955], [4.346, 8.142, 11.576], [1.506, 5.823, 1.459], [11.143, 8.767, 5.239], [1.027, 7.519, 8.757], [11.575, 5.749, 3.434], [2.774, 12.934, 9.814], [6.767, 12.735, 0.468], [1.948, 5.257, 11.638], [1.141, 9.846, 5.686], [1.381, 8.98, 3.515], [11.1, 5.978, 9.644], [4.241, 10.221, 7.892], [1.439, 9.895, 11.499], [5.707, 4.28, 0.509], [0.003, 2.967, 0.151], [10.32, 10.468, 0.088], [3.015, 11.21, 6.008], [10.881, 9.117, 7.527], [4.823, 12.261, 8.815], [8.352, 0.596, 9.022], [6.373, 7.474, 5.52], [8.469, 4.412, 5.984], [1.138, 1.376, 7.237], [4.295, 7.886, 0.367], [10.296, 0.832, 1.211], [10.62, 5.153, 1.404], [11.068, 1.354, 6.239], [6.199, 5.474, 2.41], [3.382, 2.326, 11.936], [7.292, 9.683, 5.863], [5.333, 12.658, 2.748], [4.938, 10.368, 2.846], [12.708, 12.344, 8.482], [6.191, 7.177, 8.845], [4.101, 7.709, 5.859], [5.637, 4.9, 8.478], [12.703, 4.744, 6.627], [8.933, 11.819, 8.657], [7.738, 3.918, 8.177], [13.431, 8.253, 10.565]]}}, "run_times": ["a learned potential's quench at 0.5 K/ps in LAMMPS, 4 melts to a run, 4 runs (400 atoms): 6,169 to 7,410 s each on 4 vCPUs (AMD EPYC).", "a learned potential's quench of 6 small cells in LAMMPS (78 atoms): 253 s on 4 vCPUs (AMD EPYC).", "r²SCAN-D3 relaxation, 6 runs (77 to 78 atoms): 410 to 934 s each on 16 vCPUs (AMD EPYC, Intel Xeon).", "r²SCAN-D3 single point, 6 runs (77 to 78 atoms): 10 to 27 s each on 16 vCPUs (AMD EPYC, Intel Xeon).", "HSE06 single point, 6 runs (77 to 78 atoms): 26 to 57 s each on 16 vCPUs (AMD EPYC, Intel Xeon)."]}